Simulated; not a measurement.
{"film": "amorphous Ga–Zn oxide (Ga:Zn = 1:5)", "defect": "one H in an oxygen vacancy", "series": "Single H atoms in oxygen vacancies in amorphous Ga–Zn oxide (Ga:Zn = 1:5), from site to site", "method": "Plane-wave PAW DFT in our DFT code, at the one k-point (¼, ¼, ¼) and at the film's own fixed lattice. r²SCAN found the structures, with the middle of a smooth cutoff at 330 eV in the searches and then at 540 eV. HSE06, DD-PBE0 and HISS are single points at those structures, at 510 eV. DD-PBE0 has 1/ε∞ = 0.288 of exact exchange, by the film's calculated ε∞, and HISS is a double range-separated hybrid. An even number of electrons was relaxed without spin, and then tested for a lower magnetic state in r²SCAN, but in the hybrids only at saddles with a narrow gap. \"HSE06, relaxed\" is no single point, but has each structure converged again in HSE06. At each charge DFT relaxed starting structures about the site, and for a full shell that stayed there a learned potential proposed more. The lowest form at the site was taken, which needn't be the lowest in the cell. Where hops were searched, it then settled, step by step, into any lower minimum that it reaches with its electrons kept, either over less than 0.2 eV or, if that minimum is no hop away, by a way no higher than its lowest hop. Values are for the settled form unless they say otherwise. Only forms with the H on metal were searched, and a hydroxyl beside trapped electrons may lie lower. Further electrons count as the defect's if a metal within 4.2 Å of the H has a good share of them, so their trap may be a new bond beside it. Some starts at −1 moved metals or an O by 1 to 3 Å to make room for one, and how fast such a form arises is unknown. The learned potential followed up only the first round of those starts, and only where that gave a new or lower form. A hop moves an O or H by over 1.5 Å to another site, or changes what an H is bonded to. It keeps any trapped electrons at every minimum and saddle on its way, and in r²SCAN has a barrier back of at least 0.15 eV. Its barrier is r²SCAN's highest saddle over the start, with no zero-point energy or correction for images. Where it has several, those within 0.1 eV of that one were tested too, and some lower ones, as where its prefactor is large. Its rate adds the waiting time over any of them that lengthens the wait by a quarter or more in some method. An untested one may still be the slowest. A rate is along that one way, and counts no time in any minimum but the start. A hop's end may fall further. A single hop may be undone, so these aren't the activation energies of diffusion. Climbing-image nudged elastic bands (NEBs) ran towards the likeliest neighbouring minima. A saddle was sought at each hump, and any that converged was relaxed down both sides, until saddles, or NEBs with no hump, joined the two ends, or a few rounds had run. The lowest hops found are given, with each sort of end in turn. Rates are from harmonic transition-state theory with quantum modes and no thermal expansion, times Skodje and Truhlar's tunnelling factor for a parabolic barrier. A prefactor is one saddle's rate divided by exp(−barrier/kT), so it includes the zero-point energy, which the barrier leaves out. Every method's rate has r²SCAN's prefactor, in which any other mode within 15 cm⁻¹ of zero counts as 15. The modes are the whole cell's, at the lower cutoff. Structures and charges are r²SCAN's. In, Ga and Zn count as bonded to O within 2.65, 2.35 and 2.5 Å, and to H within 2.45, 2.2 and 2.25. A bond to O is broken or made if it passes that by 0.15 Å on both sides. Coordinates are in Å from the O, the vacant site, the H or the middle of two H.", "film's_making": "The film is modelled by 7 cubic, periodic and stoichiometric cells of 150 atoms, with no surface and no hydrogen of their own. A learned potential cooled each from a melt, at 30 K/ps from 1,900 to 700 K, at no pressure. Most compositions were cooled more slowly, but those like this one then tend to crystallise. 1 more of this film's cells was dropped for beginning to crystallise. r²SCAN relaxed the cells to zero pressure, though a cube keeps a shear stress of about 1 GPa, and aged them: it put a vacancy (neutral, and +2) or a proton at each O, or a hydride beside each metal atom, relaxed, undid that and relaxed again, and kept any form that was over 0.04 eV lower with no O–O or metal–metal bond. A wider search can still find lower ones. A sputtered or ALD film isn't made so, and its structure may differ.", "known_errors": "At 34 sites r²SCAN's search was repeated with twice the effort and another seed. Of their 50 lowest barriers, 37 stayed within 0.05 eV. The rest moved by a median of 24%, and three several-fold, mostly as the defect began in another form. At the full cutoff and with opposite finite differences, 12 hops' r²SCAN prefactors moved by 0.08 of a decade (root mean square; 20%), but the harmonic approximation itself wasn't tested. Converged again in cells eight times as large, in r²SCAN at the lower cutoff, 61 barriers moved by 0.10 eV (root mean square; 12% of their mean), and most where the defect rearranges the film widely. Nine more had saddles whose filled level lay over r²SCAN's conduction edge or within 0.3 eV of it, and at least four of those ionised. Even with their electrons kept at the defect, the nine fell by 25% on average (17% in HSE06 at those structures), and two by over 75%. At the same structures, 31 r²SCAN barriers differed in VASP by 0.05 eV (root mean square; 6%). Against the RPA at the same structures, 36 barriers of defects with H were on average 12% lower in r²SCAN, and 7 to 8% in HSE06 and DD-PBE0, while HISS's scattered by 12%. For 24 of bare vacancies, the root mean square difference was 5% in HSE06 and DD-PBE0, 10% in r²SCAN and 14% in HISS.", "lab_check": "We found no measured barrier or rate that is known to be this defect's, so these values are unchecked. Models of films' anneals and transistors' drift that were built on like calculations have missed their tests against measurements.", "cell": {"atoms": "Ga12 Zn60 O78", "side_Å": 12.43, "film's_density_g/cm³": 5.27}, "site": "cell 1, site 86 (Ga2Zn), an O that was chosen at random, apart from its cell's others", "charges": [{"charge": "+1", "start": {"vacant_O_site_in_the_perfect_film": {"its_metals_(and_how_many_O_each_has)": "Ga at 1.80 Å (4 O), Ga at 1.82 Å (4 O), Zn at 1.96 Å (4 O)", "Bader_charge_e": -1.32, "electron's_potential_energy_over_the_mean_at_O_eV": -0.35}, "hydrogen_is": "H on metal", "hydrogen": [{"nearest_O_Å": 2.745, "its_metals": "Ga at 1.59 Å (3 O), Zn at 1.74 Å (3 O)", "Bader_charge_e": -0.42}]}, "search": "80 relaxations at neighbouring places, 47 NEBs and 51 saddles", "hops": [{"hop": "from H on metal to a hydroxyl", "saddles_on_the_way": 1, "H_moves_Å": [2.2], "film's_change": {"furthest_move": "Ga by 0.55 Å", "move_over_0.5_Å": "1 Ga", "bonds_broken": "1 Zn–O", "bonds_made": "1 Ga–O"}, "saddle": {"its_unstable_mode_moves_most": "H", "hydrogen": [{"nearest_O_Å": 1.54, "its_metals": "Ga at 1.79 Å (3 O)", "Bader_charge_e": 0.01}], "atoms_within_3.5_Å_of_the_moving_H_xyz": "H 0.00 0.00 0.00; O -0.62 0.85 1.13; Ga -0.94 -0.62 -1.39; Zn 1.68 -0.75 -1.30; O -1.75 1.02 -1.63; Zn 0.71 2.38 1.33; O -2.27 -1.64 -0.55; Ga -0.67 -0.19 2.79; Zn -2.37 1.78 0.31; O 1.02 -0.96 2.65; Ga 2.50 -0.43 1.72; O 2.48 1.38 1.32; O 2.84 -1.29 0.17; O 2.57 0.87 -2.00", "imaginary_wavenumber_cm⁻¹": 1233}, "end": {"hydrogen_is": "a hydroxyl", "hydrogen": [{"nearest_O_Å": 0.971, "next_O_Å": 2.43, "between_those_O_Å": 2.77, "nearest_O's_metals": "Zn at 2.08 Å (4 O), Ga at 2.27 Å (5 O), Zn at 2.27 Å (5 O)", "Bader_charge_e": 0.55}], "trapped_electrons": {"of_the_highest_filled_level": "Ga with 3 O has 20% (and gains 0.78 e), Zn with 3 O has 18% (and gains 0.39 e)", "closest_of_those_metals": "Ga–Zn at 2.45 Å, against 3.41 in the perfect film"}}, "end_over_the_start_eV": {"r²SCAN": -0.37, "HSE06": -0.39, "DD-PBE0": -0.36, "HISS": -0.28, "HSE06, relaxed": -0.39}, "barrier_eV": {"r²SCAN": 1.15, "HSE06": 1.23, "DD-PBE0": 1.3, "HISS": 1.52, "HSE06, relaxed": 1.23}, "barrier's_range_across_methods": {"eV": 0.36, "percent_of_their_mean": 28}, "zero-point_change_eV": -0.11, "rates": {"100 °C": {"prefactor_THz": 1000.0, "log10_of_the_rate_per_second": {"r²SCAN": -0.5, "HSE06": -1.7, "DD-PBE0": -2.6, "HISS": -5.5, "HSE06, relaxed": -1.6}, "range_in_decades": 4.9, "H's_rate_over_D's": 4.0}, "250 °C": {"prefactor_THz": 290.0, "log10_of_the_rate_per_second": {"r²SCAN": 3.4, "HSE06": 2.6, "DD-PBE0": 1.9, "HISS": -0.1, "HSE06, relaxed": 2.6}, "range_in_decades": 3.5, "H's_rate_over_D's": 2.3}, "400 °C": {"prefactor_THz": 170.0, "log10_of_the_rate_per_second": {"r²SCAN": 5.6, "HSE06": 5.0, "DD-PBE0": 4.5, "HISS": 2.9, "HSE06, relaxed": 5.0}, "range_in_decades": 2.7, "H's_rate_over_D's": 1.9}}}, {"hop": "H moves among the metals", "saddles_on_the_way": 4, "H_moves_Å": [3.15], "film's_change": {"furthest_move": "O by 2.83 Å", "move_over_0.5_Å": "2 O, 2 Ga and 1 Zn", "bonds_broken": "2 Ga–O and 2 Zn–O", "bonds_made": "3 Ga–O and 3 Zn–O"}, "saddle": {"its_unstable_mode_moves_most": "H", "hydrogen": [{"nearest_O_Å": 2.363, "its_metals": "Zn at 1.71 Å (4 O), Zn at 2.08 Å (4 O), Ga at 2.19 Å (4 O)", "Bader_charge_e": -0.47}], "atoms_within_3.5_Å_of_the_moving_H_xyz": "H 0.00 0.00 0.00; Zn 1.28 -0.17 1.12; Zn -0.16 -2.03 -0.46; Ga -1.57 -0.05 1.53; O -2.01 -1.24 0.03; O -0.16 0.38 2.60; O 1.58 -2.10 0.48; O 2.16 1.55 0.78; O 0.62 -1.80 -2.28; Zn 1.47 2.53 -0.78; O 0.96 1.57 -2.49; Ga 1.11 -0.16 -2.94; Zn -1.95 2.46 -0.49; O -2.43 1.58 1.36; O -2.32 1.33 -2.05; Zn -3.14 -0.30 -1.30; O -0.29 3.38 -0.59", "imaginary_wavenumber_cm⁻¹": 114}, "end": {"hydrogen_is": "H on metal", "hydrogen": [{"nearest_O_Å": 2.47, "its_metals": "Ga at 1.67 Å (4 O), Zn at 2.09 Å (4 O)", "Bader_charge_e": -0.46}]}, "end_over_the_start_eV": {"r²SCAN": 1.21, "HSE06": 1.26, "DD-PBE0": 1.26, "HISS": 1.37, "HSE06, relaxed": 1.26}, "barrier_eV": {"r²SCAN": 1.58, "HSE06": 1.63, "DD-PBE0": 1.63, "HISS": 1.75, "HSE06, relaxed": 1.62}, "barrier's_range_across_methods": {"eV": 0.17, "percent_of_their_mean": 10}, "zero-point_change_eV": -0.06, "rates": {"100 °C": {"prefactor_THz": 23.0, "log10_of_the_rate_per_second": {"r²SCAN": -7.9, "HSE06": -8.6, "DD-PBE0": -8.7, "HISS": -10.2, "HSE06, relaxed": -8.6}, "range_in_decades": 2.3, "H's_rate_over_D's": 1.4}, "250 °C": {"prefactor_THz": 17.0, "log10_of_the_rate_per_second": {"r²SCAN": -2.0, "HSE06": -2.4, "DD-PBE0": -2.5, "HISS": -3.6, "HSE06, relaxed": -2.4}, "range_in_decades": 1.6, "H's_rate_over_D's": 1.3}, "400 °C": {"prefactor_THz": 14.0, "log10_of_the_rate_per_second": {"r²SCAN": 1.3, "HSE06": 1.0, "DD-PBE0": 0.9, "HISS": 0.1, "HSE06, relaxed": 1.0}, "range_in_decades": 1.3, "H's_rate_over_D's": 1.2}}}, {"hop": "H moves among the metals", "saddles_on_the_way": 1, "H_moves_Å": [3.44], "film's_change": {"furthest_move": "O by 1.99 Å", "move_over_0.5_Å": "1 O", "bonds_broken": "3 Zn–O", "bonds_made": "1 Ga–O"}, "saddle": {"its_unstable_mode_moves_most": "H", "hydrogen": [{"nearest_O_Å": 2.45, "its_metals": "Zn at 1.72 Å (3 O)", "Bader_charge_e": -0.45}], "atoms_within_3.5_Å_of_the_moving_H_xyz": "H 0.00 0.00 0.00; Zn 1.01 -0.27 1.36; Ga -1.70 -0.78 1.31; O -0.13 -1.98 1.44; O 1.99 1.37 1.06; Zn -0.54 -2.56 -0.46; O -2.26 0.95 1.23; Ga 0.96 -0.41 -2.55; Zn 1.38 2.32 -0.60; Zn -2.00 2.00 -0.45; O -2.36 -1.74 -0.20; O 0.59 -2.14 -1.97; O 1.39 1.32 -2.29; O -0.42 3.04 -0.47; O -2.55 1.09 -2.07", "imaginary_wavenumber_cm⁻¹": 222}, "end": {"hydrogen_is": "H on metal", "hydrogen": [{"nearest_O_Å": 2.807, "its_metals": "Zn at 1.67 Å (3 O), Zn at 1.73 Å (3 O)", "Bader_charge_e": -0.45}]}, "end_over_the_start_eV": {"r²SCAN": 0.48, "HSE06": 0.46, "DD-PBE0": 0.46, "HISS": 0.42, "HSE06, relaxed": 0.46}, "barrier_eV": {"r²SCAN": 1.7, "HSE06": 1.77, "DD-PBE0": 1.82, "HISS": 2.0, "HSE06, relaxed": 1.77}, "barrier's_range_across_methods": {"eV": 0.3, "percent_of_their_mean": 17}, "zero-point_change_eV": -0.08, "rates": {"100 °C": {"prefactor_THz": 160.0, "log10_of_the_rate_per_second": {"r²SCAN": -8.7, "HSE06": -9.7, "DD-PBE0": -10.3, "HISS": -12.8, "HSE06, relaxed": -9.7}, "range_in_decades": 4.1, "H's_rate_over_D's": 1.7}, "250 °C": {"prefactor_THz": 96.0, "log10_of_the_rate_per_second": {"r²SCAN": -2.4, "HSE06": -3.1, "DD-PBE0": -3.5, "HISS": -5.3, "HSE06, relaxed": -3.1}, "range_in_decades": 2.9, "H's_rate_over_D's": 1.5}, "400 °C": {"prefactor_THz": 75.0, "log10_of_the_rate_per_second": {"r²SCAN": 1.2, "HSE06": 0.6, "DD-PBE0": 0.3, "HISS": -1.1, "HSE06, relaxed": 0.6}, "range_in_decades": 2.2, "H's_rate_over_D's": 1.4}}}]}], "note_on_the_runs": "A run of rough relaxations has up to four, with the time of all and the steps of the longest.", "run_times": ["rough r²SCAN relaxations of a search, in our DFT code, 34 runs (150 atoms): 306 to 1,561 s each on 4 vCPUs (AMD EPYC, Intel Xeon).", "rough r²SCAN bands, with their saddles and descents, in our DFT code, 43 runs (150 atoms): 101 to 7,443 s each on 4 vCPUs (AMD EPYC, Intel Xeon).", "rough r²SCAN bands, with their saddles and descents, in our DFT code, 4 runs (150 atoms): 31 to 56 s each on one H100.", "r²SCAN saddle search and single point, in our DFT code, 3 runs (150 atoms): 154 to 501 s each on 8 vCPUs (AMD EPYC, Intel Xeon).", "single points in HSE06, DD-PBE0, HISS, with the search for lower states, in our DFT code, 6 runs (150 atoms): 799 to 1,632 s each on 16 vCPUs (Intel Xeon 6975P-C, Intel Xeon Platinum 8259CL).", "HSE06 saddle search and single point, in our DFT code, 3 runs (150 atoms): 772 to 1,356 s each on 16 vCPUs (Intel Xeon 6975P-C, Intel Xeon Platinum 8259CL).", "r²SCAN relaxation and single point, in our DFT code, 3 runs (150 atoms): 130 to 369 s each on 8 vCPUs (AMD EPYC, Intel Xeon).", "HSE06 relaxation and single point, in our DFT code, 3 runs (150 atoms): 508 to 1,126 s each on 16 vCPUs (Intel Xeon 6975P-C, Intel Xeon Platinum 8259CL).", "the whole cell's rough r²SCAN force constants, by finite differences, in our DFT code, 3 runs (150 atoms): 3,572 to 5,193 s each on 16 vCPUs (AMD EPYC 9755, Intel Xeon 6975P-C).", "the whole cell's rough r²SCAN force constants, by finite differences, in our DFT code (150 atoms): 141 s on one H100."]}